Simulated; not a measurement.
{"series": "Ga at the grain boundaries of Ru (hcp)", "what_changes": "the boundary", "about": "These values are gathered from the members' own records, and the series may have further members that aren't given here. A pair of members is compared in the methods that have both. The methods disagree on it if two put it in opposite orders, each by more than any stated margin, and it's otherwise too close to tell if one is within that margin. Signs are counted likewise. A percentage is null where the mean size is within the margin. Agreement between methods doesn't show that they're right.", "quantities": [{"quantity": "segregation energy, in eV: the guest's lowest form at the boundary less its lowest in the bulk, so negative where it's bound", "methods_and_checks": ["r²SCAN relaxations, from a learned potential's search, with the other methods as single points on those structures, scaled to their own lattices. They're at 0 K, with one guest in a small periodic cell. In our tests on 14 cases in metals, twice the area moved the lowest segregation energy by 0.04 eV on average (6% of the mean size, and at most 0.20 eV), and the change in the work of separation by 0.05 eV on average (5% of the mean size, and at most 0.39 eV). Harder searches on other potentials found a form over 0.05 eV lower, in the bulk or at the boundary, in none of 40 random cases, and on the faces in 1 of 40. This sort missed its lab check, of segregation energies in metals. Differences between guests' enthalpies in one metal were off by 0.43 eV, or 139% of their measured size. The median of three of our higher-energy boundaries stood for a polycrystal. Ours is the lowest site's energy at 0 K, while a measurement is made hot, and averages over many sites."], "members": [{"member": "(10-11)[1-210] symmetric tilt boundary", "r²SCAN": -0.59, "PBEsol": -0.6, "RPBE": -0.52}, {"member": "(10-12)[1-210] symmetric tilt boundary", "r²SCAN": -0.64, "PBEsol": -0.66, "RPBE": -0.56}, {"member": "(11-21)[1-100] symmetric tilt boundary"}, {"member": "Σ7 (21-30)[0001] symmetric tilt boundary", "r²SCAN": -0.88, "PBEsol": -0.96, "RPBE": -0.81}]}, {"quantity": "change in the ideal work of separation, in eV for each guest, when the boundary is parted into two free faces, with the guest in its lowest form on or just under either face", "methods_and_checks": ["r²SCAN relaxations, from a learned potential's search, with the other methods as single points on those structures, scaled to their own lattices. They're at 0 K, with one guest in a small periodic cell. In our tests on 14 cases in metals, twice the area moved the lowest segregation energy by 0.04 eV on average (6% of the mean size, and at most 0.20 eV), and the change in the work of separation by 0.05 eV on average (5% of the mean size, and at most 0.39 eV). Harder searches on other potentials found a form over 0.05 eV lower, in the bulk or at the boundary, in none of 40 random cases, and on the faces in 1 of 40. This sort passed its lab check, of the sign of a guest's effect on cohesion in metals. Most of those measurements are loose, and the size of the change is unchecked."], "members": [{"member": "(10-11)[1-210] symmetric tilt boundary", "r²SCAN": -1.04, "PBEsol": -1.11, "RPBE": -1.02}, {"member": "(10-12)[1-210] symmetric tilt boundary", "r²SCAN": -1.16, "PBEsol": -1.24, "RPBE": -1.14}, {"member": "(11-21)[1-100] symmetric tilt boundary", "note": "In r²SCAN, on the faces, the cell without the guest is magnetic, which may be an artefact.", "r²SCAN": -1.38, "PBEsol": -1.49, "RPBE": -1.32}, {"member": "Σ7 (21-30)[0001] symmetric tilt boundary", "note": "In r²SCAN, PBEsol and RPBE, on the faces, the cell without the guest is magnetic, which may be an artefact.", "r²SCAN": -1.08, "PBEsol": -1.25, "RPBE": -1.11}], "agreement": {"margin": 0.05, "all methods": {"on_each_member's_sign": {"agree": 4, "disagree": 0}, "on_each_pair's_order": {"agree": 4, "disagree": 0, "too_close_to_tell": 2}}, "PBEsol against r²SCAN": {"on_each_member's_sign": {"agree": 4, "disagree": 0}, "on_each_pair's_order": {"agree": 4, "disagree": 0, "too_close_to_tell": 2}, "mean_difference": -0.108, "mean_absolute_difference_as_percent_of_the_mean_size": 9.2, "mean_absolute_difference_in_changes_between_members_as_percent_of_their_mean_size": 30.0}, "RPBE against r²SCAN": {"on_each_member's_sign": {"agree": 4, "disagree": 0}, "on_each_pair's_order": {"agree": 4, "disagree": 0, "too_close_to_tell": 2}, "mean_difference": 0.0175, "mean_absolute_difference_as_percent_of_the_mean_size": 2.8, "mean_absolute_difference_in_changes_between_members_as_percent_of_their_mean_size": 24.5}}}]}